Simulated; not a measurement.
{"material": "Cmcm Ta₃N₅(001) on R-3m RbTmO₂(10-14)", "family": "junctions of semiconductors and insulators", "design": {"substrate": "RbTmO2", "film": "Ta3N5", "fit": 1}, "method": "One abrupt interface between two stoichiometric slabs in vacuum, at 0 K, with the film strained to the substrate. Indices are on the axes of each space group's standard setting. Each crystal was relaxed beforehand in r²SCAN+rVV10 in VASP. The learned potential PET-MAD ranked its faces and endings, and with D3 chose the arrangement, and but for magnetic metals and some other magnets set the film's thinning and inner displacements and each slab's far face, which DFT holds as they are. r²SCAN+rVV10 in our DFT code (PAW, 480 eV, dipole correction) relaxed up to 6 Å on each side of the interface, and the same atoms of each slab alone, for up to three pairs of endings. The values are those of the pair with the highest work of separation less the cost of its two cuts, which is the potential's less what the bare slabs gain in DFT. Band edges are those of the unstrained bulk crystals in HSE06, plus any spin–orbit shift from r²SCAN in VASP, lined up by the atoms' potentials in each slab's middle, and followed to the interface along any field there.", "check_against_measurements": {"summary": "The valence offsets were compared with published measurements on 103 pairs, whatever face was measured, and the conduction offsets on 40, many of them derived from measured gaps. They were 0.91 and 0.93 eV off (root mean square). Half of the valence offsets were within 0.38 eV, but 19 missed by over 1 eV, and the worst by 3.9 eV. Sorted afterwards, those with a face that is said to be made neutral by a partly filled plane, or with a warning of a field, did no better than predicting no change, and those with a gap of over 6 eV were about 1.2 eV off. The work and the dipole are unchecked. About a fifth of the library was added after this comparison: most of its magnets, ordered alloys and semimetals, every crystal of over 24 atoms, and those with Pr, Nd or a noble gas.", "properties": {"valence offset": {"bar": "missed, with a mean error in a change of 0.92 eV, against a bar of 0.35 and 1.76 for predicting no change", "least_change_taken_as_resolved": "0.95 eV"}, "conduction offset": {"bar": "missed, with a mean error in a change of 0.70 eV, against a bar of 0.35 and 1.42 for predicting no change", "least_change_taken_as_resolved": "0.95 eV"}}}, "known_limit": "Where our DFT code holds a lanthanide's 4f shell in the core, it uses pslibrary's PAW files with an added f projector. That projector was set by agreement with VASP, so a repeat in VASP isn't wholly independent. Our DFT code often warns that a k-mesh, which is shifted off Γ, lacks the crystal's symmetry. For 107 bulk crystals with that warning, the HSE06 gaps were within 0.1 eV of VASP's. Its effect on the slabs is untested.", "warnings": ["The 4f electrons of Tm are held in the core, as for a trivalent atom, by pslibrary's PAW files with an added f projector that was set by agreement with VASP.", "Nothing tests how far the two crystals would react in time, or whether this interface could be grown. Other faces, endings or oxygen contents can give very different values."], "caution": "Some of these results are doubtful; see the notes after them.", "substrate": {"formula": "RbTmO2", "space_group": "R-3m", "lattice_lengths_A": [3.403, 3.403, 19.381], "face": "(10-14)", "cells_in_the_ending": 1, "outer_planes_before_relaxing": "RbTmO, O at 0.5 Å, RbTmO at 2.7 Å", "on_the_relaxed_bare_face": "each element's outermost atom lies at a depth of 0.0 Å for Rb, 0.3 Å for O and 0.5 Å for Tm", "hse06_gap_eV": 5.12, "r2scan_rvv10_gap_without_spin_orbit_coupling_eV": 4.12, "spin_orbit_coupling_included": true, "bare_ionisation_energy_eV": 4.71, "bare_electron_affinity_eV": -0.4}, "film": {"formula": "Ta3N5", "space_group": "Cmcm", "lattice_lengths_A": [3.874, 10.24, 10.272], "face": "(001)", "cells_in_the_ending": 1, "outer_planes_before_relaxing": "TaN, N at 0.6 Å, TaN at 2.0 Å", "on_the_relaxed_bare_face": "each element's outermost atom lies at a depth of 0.0 Å for N and 0.3 Å for Ta", "note": "The lattice lengths are the unstrained crystal's, and the bare levels the strained film's.", "hse06_gap_eV": 2.24, "r2scan_rvv10_gap_without_spin_orbit_coupling_eV": 1.58, "spin_orbit_coupling_included": true, "bare_ionisation_energy_eV": 5.65, "bare_electron_affinity_eV": 3.41}, "fit": "4 cells of Ta₃N₅(001) on 3 of RbTmO₂(10-14), with [100] along [20-2-1], in 77.2 Å² and 256 atoms; the film is strained by −0.3% and −2.4% in the plane and +1.2% along its normal", "values": {"valence_offset_eV": 2.11, "conduction_offset_eV": -0.78, "work_of_separation_J_per_m2": 1.44, "shortest_distance_across_A": 1.99, "interface_dipole_eV": 3.04, "alignment": "straddling (type I), with the lower conduction edge in Ta₃N₅ and the higher valence edge in Ta₃N₅"}, "standard_errors": {}, "definitions": {"valence_offset_eV": "The film's valence edge less the substrate's.", "conduction_offset_eV": "The film's conduction edge less the substrate's.", "work_of_separation_J_per_m2": "The energy to part the interface into two relaxed slabs, with the film still strained.", "shortest_distance_across_A": "The shortest distance between an atom of the substrate and one of the film.", "interface_dipole_eV": "How far joining raises the film's levels against the substrate's, from where a common vacuum level puts them."}, "search": ["the learned potential PET-MAD, with D3's dispersion, relaxed 32 placings, and has a work of separation of 1.49 J/m² for this one", "RbTmO₂ ends, before relaxing and in one cell of its face, in RbTmO, O at 0.5 Å, RbTmO at 2.7 Å", "Ta₃N₅ ends, before relaxing and in one cell of its face, in TaN, N at 0.6 Å, TaN at 2.0 Å", "the potential has no spin, and was given Y in place of Tm"], "other_endings": [], "bonding": "shortest distance across 1.99 Å (Ta–O, the film's atom first); contacts within 1.17 times their covalent radii and 0.7 Å of both atoms' shortest: Ta–O 3.9 per nm² at 1.99–2.06 Å, N–Tm 2.6 per nm² at 2.35–2.50 Å, N–Rb 10.4 per nm² at 2.75–3.19 Å, Ta–Rb 1.3 per nm² at 3.31 Å", "structure": {"cell_A": [[0.0, 7.562, 0.0], [-10.21, 0.0, 0.0], [0.0, 0.0, 60.48]], "symbols": "O Rb Tm O O Rb Tm O O Rb Tm O O Rb Tm O O Rb Tm O O Rb Tm O O Rb Tm O O Rb Tm O O Rb Tm O O Rb Tm O O Rb Tm O O Rb Tm O O Rb Tm O O Rb Tm O O Rb Tm O O Rb Tm O O Rb Tm O O Rb Tm O O Rb Tm O O Rb Tm O O Rb Tm O O Rb Tm O O Rb Tm O O Rb Tm O Ta N N Ta N N N Ta Ta N N Ta N N N Ta Ta N N Ta N N N Ta Ta N N Ta N N N Ta Ta N N Ta N N N Ta Ta N N Ta N N N Ta Ta N N Ta N N N Ta Ta N N Ta N N N Ta Ta N N Ta N N N Ta Ta N N Ta N N N Ta Ta N N Ta N N N Ta Ta N N Ta N N N Ta Ta N N Ta N N N Ta Ta N N Ta N N N Ta Ta N N Ta N N N Ta Ta N N Ta N N N Ta Ta N N Ta N N N Ta Ta N N Ta N N N Ta Ta N N Ta N N N Ta Ta N N Ta N N N Ta", "substrate_atoms": 96, "positions_from_the_learned_potential_A": [[-6.81, 6.62, 7.81], [-5.1, 4.29, 7.5], [-5.11, 0.46, 8.09], [-3.4, 2.03, 8.19], [-5.11, 0.63, 10.27], [-6.8, 5.85, 10.48], [-6.81, 2.18, 10.48], [-5.11, 3.64, 10.77], [-6.81, 2.21, 12.83], [-5.1, 7.46, 13.09], [-5.1, 3.68, 13.09], [-3.4, 5.15, 13.34], [-5.1, 3.75, 15.35], [-6.81, 1.43, 15.61], [-6.81, 5.22, 15.61], [-5.1, 6.69, 15.86], [-6.81, 5.28, 17.87], [-5.1, 2.97, 18.12], [-5.1, 6.75, 18.12], [-3.4, 0.66, 18.38], [-5.1, 6.81, 20.39], [-6.81, 4.5, 20.64], [-6.81, 0.72, 20.64], [-5.1, 2.19, 20.9], [-6.77, 0.81, 22.97], [-5.05, 6.15, 23.51], [-5.1, 2.28, 23.16], [-3.5, 3.73, 23.88], [-5.31, 2.43, 26.26], [-7.06, 0.21, 25.91], [-6.91, 4.06, 25.77], [-5.23, 5.67, 26.3], [-3.41, 6.62, 7.81], [-1.69, 4.29, 7.5], [-1.7, 0.46, 8.09], [-0.0, 2.03, 8.19], [-1.7, 0.63, 10.27], [-3.4, 5.85, 10.48], [-3.4, 2.18, 10.48], [-1.7, 3.64, 10.77], [-3.4, 2.21, 12.83], [-1.7, 7.46, 13.09], [-1.7, 3.68, 13.09], [-0.0, 5.15, 13.34], [-1.7, 3.75, 15.35], [-3.4, 1.43, 15.61], [-3.4, 5.22, 15.61], [-1.7, 6.69, 15.86], [-3.4, 5.28, 17.87], [-1.7, 2.97, 18.12], [-1.7, 6.75, 18.12], [-0.0, 0.66, 18.38], [-1.7, 6.81, 20.39], [-3.4, 4.5, 20.64], [-3.4, 0.72, 20.64], [-1.7, 2.19, 20.9], [-3.44, 0.78, 22.95], [-1.71, 6.12, 23.5], [-1.73, 2.2, 23.27], [-0.07, 3.74, 23.45], [-1.72, 2.23, 25.49], [-3.02, 0.18, 26.95], [-3.3, 3.57, 26.15], [-1.48, 4.74, 26.78], [-0.0, 6.62, 7.81], [-8.5, 4.29, 7.5], [-8.51, 0.46, 8.09], [-6.81, 2.03, 8.19], [-8.51, 0.63, 10.27], [-10.21, 5.85, 10.48], [-0.0, 2.18, 10.48], [-8.51, 3.64, 10.77], [-10.21, 2.21, 12.83], [-8.51, 7.46, 13.09], [-8.51, 3.68, 13.09], [-6.81, 5.15, 13.34], [-8.51, 3.75, 15.35], [-10.21, 1.43, 15.61], [-10.21, 5.22, 15.61], [-8.51, 6.69, 15.86], [-10.21, 5.28, 17.87], [-8.51, 2.97, 18.12], [-8.51, 6.75, 18.12], [-6.81, 0.66, 18.38], [-8.51, 6.81, 20.39], [-10.21, 4.5, 20.64], [-10.21, 0.72, 20.64], [-8.51, 2.19, 20.9], [-10.21, 0.77, 22.98], [-8.5, 6.09, 23.12], [-8.48, 2.26, 23.18], [-6.71, 3.79, 23.48], [-8.4, 2.39, 25.41], [-10.15, 7.51, 26.14], [-10.08, 3.65, 25.66], [-8.65, 5.29, 25.6], [-6.04, 2.4, 52.67], [-6.63, 4.3, 52.98], [-9.37, 4.29, 52.21], [-7.85, 4.29, 51.08], [-7.05, 2.41, 50.98], [-9.22, 4.3, 49.56], [-6.58, 4.3, 49.15], [-5.95, 2.41, 48.94], [-8.32, 4.3, 47.73], [-7.7, 2.4, 47.58], [-5.05, 2.43, 47.11], [-6.58, 2.39, 45.75], [-7.29, 4.29, 45.75], [-5.05, 2.42, 44.38], [-7.7, 2.4, 43.92], [-8.32, 4.29, 43.76], [-5.93, 2.41, 42.53], [-6.55, 4.3, 42.38], [-9.2, 4.27, 41.91], [-7.68, 4.31, 40.55], [-6.96, 2.41, 40.55], [-9.2, 4.28, 39.19], [-6.56, 4.3, 38.72], [-5.93, 2.4, 38.57], [-8.32, 4.3, 37.34], [-7.7, 2.4, 37.18], [-5.05, 2.43, 36.72], [-6.58, 2.39, 35.35], [-7.29, 4.29, 35.35], [-5.05, 2.42, 33.99], [-7.7, 2.4, 33.53], [-8.32, 4.29, 33.37], [-5.94, 2.39, 32.11], [-6.57, 4.27, 31.98], [-9.16, 4.27, 31.5], [-7.65, 4.22, 29.95], [-6.74, 2.38, 30.04], [-9.12, 4.32, 28.69], [-6.48, 4.13, 28.14], [-5.54, 2.38, 28.28], [-0.93, 0.51, 52.67], [-1.52, 2.41, 52.98], [-4.26, 2.4, 52.21], [-2.74, 2.4, 51.08], [-1.95, 0.52, 50.98], [-4.11, 2.41, 49.56], [-1.47, 2.41, 49.15], [-0.85, 0.52, 48.94], [-3.22, 2.41, 47.73], [-2.59, 0.51, 47.58], [-10.16, 0.54, 47.11], [-1.47, 0.5, 45.75], [-2.19, 2.4, 45.75], [-10.16, 0.53, 44.38], [-2.59, 0.51, 43.92], [-3.22, 2.4, 43.76], [-0.83, 0.52, 42.53], [-1.45, 2.41, 42.38], [-4.1, 2.38, 41.91], [-2.57, 2.42, 40.55], [-1.86, 0.52, 40.55], [-4.1, 2.39, 39.19], [-1.45, 2.41, 38.72], [-0.83, 0.51, 38.57], [-3.22, 2.41, 37.34], [-2.59, 0.51, 37.18], [-10.16, 0.54, 36.72], [-1.47, 0.5, 35.35], [-2.19, 2.4, 35.35], [-10.16, 0.53, 33.99], [-2.59, 0.51, 33.53], [-3.22, 2.4, 33.37], [-0.9, 0.55, 32.22], [-1.43, 2.45, 32.06], [-4.1, 2.44, 31.52], [-2.55, 2.47, 30.1], [-2.12, 0.59, 30.46], [-3.72, 2.7, 28.51], [-0.94, 2.33, 28.74], [-0.11, 0.68, 29.4], [-6.04, 6.18, 52.67], [-6.63, 0.52, 52.98], [-9.37, 0.51, 52.21], [-7.85, 0.51, 51.08], [-7.05, 6.19, 50.98], [-9.22, 0.51, 49.56], [-6.58, 0.52, 49.15], [-5.95, 6.19, 48.94], [-8.32, 0.52, 47.73], [-7.7, 6.19, 47.58], [-5.05, 6.21, 47.11], [-6.58, 6.18, 45.75], [-7.29, 0.51, 45.75], [-5.05, 6.2, 44.38], [-7.7, 6.18, 43.92], [-8.32, 0.51, 43.76], [-5.93, 6.19, 42.53], [-6.55, 0.52, 42.38], [-9.2, 0.49, 41.91], [-7.68, 0.53, 40.55], [-6.96, 6.19, 40.55], [-9.2, 0.5, 39.19], [-6.56, 0.52, 38.72], [-5.93, 6.18, 38.57], [-8.32, 0.52, 37.34], [-7.7, 6.19, 37.18], [-5.05, 6.21, 36.72], [-6.58, 6.18, 35.35], [-7.29, 0.51, 35.35], [-5.05, 6.2, 33.99], [-7.7, 6.18, 33.53], [-8.32, 0.51, 33.37], [-5.97, 6.15, 32.14], [-6.66, 0.48, 31.93], [-9.36, 0.56, 31.24], [-7.32, 0.43, 29.81], [-6.78, 6.04, 30.02], [-8.66, 0.52, 28.46], [-5.84, 0.38, 28.38], [-5.52, 5.91, 28.26], [-0.93, 4.29, 52.67], [-1.52, 6.19, 52.98], [-4.26, 6.18, 52.21], [-2.74, 6.19, 51.08], [-1.95, 4.3, 50.98], [-4.11, 6.19, 49.56], [-1.47, 6.19, 49.15], [-0.85, 4.3, 48.94], [-3.22, 6.19, 47.73], [-2.59, 4.29, 47.58], [-10.16, 4.32, 47.11], [-1.47, 4.29, 45.75], [-2.19, 6.19, 45.75], [-10.16, 4.31, 44.38], [-2.59, 4.29, 43.92], [-3.22, 6.18, 43.76], [-0.83, 4.3, 42.53], [-1.45, 6.19, 42.38], [-4.1, 6.16, 41.91], [-2.57, 6.2, 40.55], [-1.86, 4.3, 40.55], [-4.1, 6.17, 39.19], [-1.45, 6.19, 38.72], [-0.83, 4.29, 38.57], [-3.22, 6.19, 37.34], [-2.59, 4.29, 37.18], [-10.16, 4.32, 36.72], [-1.47, 4.29, 35.35], [-2.19, 6.19, 35.35], [-10.16, 4.31, 33.99], [-2.59, 4.29, 33.53], [-3.22, 6.18, 33.37], [-0.78, 4.3, 32.16], [-1.44, 6.19, 32.07], [-4.12, 6.22, 31.56], [-2.58, 6.26, 30.25], [-1.82, 4.36, 30.27], [-3.78, 5.75, 28.78], [-0.93, 6.53, 28.83], [-0.75, 4.53, 28.6]], "relaxed_positions_A": [[-6.81, 6.62, 7.81], [-5.1, 4.29, 7.5], [-5.11, 0.46, 8.09], [-3.4, 2.03, 8.19], [-5.11, 0.63, 10.27], [-6.8, 5.85, 10.48], [-6.81, 2.18, 10.48], [-5.11, 3.64, 10.77], [-6.81, 2.21, 12.83], [-5.1, 7.46, 13.09], [-5.1, 3.68, 13.09], [-3.4, 5.15, 13.34], [-5.1, 3.75, 15.35], [-6.81, 1.43, 15.61], [-6.81, 5.22, 15.61], [-5.1, 6.69, 15.86], [-6.81, 5.28, 17.87], [-5.1, 2.97, 18.12], [-5.1, 6.75, 18.12], [-3.4, 0.66, 18.38], [-5.1, 6.81, 20.39], [-6.81, 4.5, 20.64], [-6.81, 0.72, 20.64], [-5.1, 2.19, 20.9], [-6.78, 0.82, 22.89], [-5.06, 6.11, 23.41], [-5.11, 2.25, 23.11], [-3.47, 3.64, 23.77], [-5.3, 2.39, 26.05], [-7.1, 0.16, 25.75], [-6.94, 4.0, 25.66], [-5.33, 5.63, 26.12], [-3.41, 6.62, 7.81], [-1.69, 4.29, 7.5], [-1.7, 0.46, 8.09], [-0.0, 2.03, 8.19], [-1.7, 0.63, 10.27], [-3.4, 5.85, 10.48], [-3.4, 2.18, 10.48], [-1.7, 3.64, 10.77], [-3.4, 2.21, 12.83], [-1.7, 7.46, 13.09], [-1.7, 3.68, 13.09], [0.0, 5.15, 13.34], [-1.7, 3.75, 15.35], [-3.4, 1.43, 15.61], [-3.4, 5.22, 15.61], [-1.7, 6.69, 15.86], [-3.4, 5.28, 17.87], [-1.7, 2.97, 18.12], [-1.7, 6.75, 18.12], [0.0, 0.66, 18.38], [-1.7, 6.81, 20.39], [-3.4, 4.5, 20.64], [-3.4, 0.72, 20.64], [-1.7, 2.19, 20.9], [-3.44, 0.78, 22.88], [-1.72, 6.08, 23.38], [-1.72, 2.18, 23.2], [-0.06, 3.67, 23.39], [-1.71, 2.15, 25.36], [-3.06, 0.07, 26.73], [-3.26, 3.44, 26.01], [-1.52, 4.64, 26.57], [-0.0, 6.62, 7.81], [-8.5, 4.29, 7.5], [-8.51, 0.46, 8.09], [-6.81, 2.03, 8.19], [-8.51, 0.63, 10.27], [-10.21, 5.85, 10.48], [-0.0, 2.18, 10.48], [-8.51, 3.64, 10.77], [-10.21, 2.21, 12.83], [-8.51, 7.46, 13.09], [-8.51, 3.68, 13.09], [-6.81, 5.15, 13.34], [-8.51, 3.75, 15.35], [-10.21, 1.43, 15.61], [-10.21, 5.22, 15.61], [-8.51, 6.69, 15.86], [-10.21, 5.28, 17.87], [-8.51, 2.97, 18.12], [-8.51, 6.75, 18.12], [-6.81, 0.66, 18.38], [-8.51, 6.81, 20.39], [-10.21, 4.5, 20.64], [-10.21, 0.72, 20.64], [-8.51, 2.19, 20.9], [-10.2, 0.77, 22.9], [-8.5, 6.06, 23.06], [-8.48, 2.24, 23.12], [-6.71, 3.72, 23.42], [-8.41, 2.36, 25.3], [-10.17, 7.45, 25.96], [-10.08, 3.6, 25.54], [-8.66, 5.19, 25.49], [-6.02, 2.34, 52.49], [-6.61, 4.23, 52.8], [-9.35, 4.23, 52.03], [-7.83, 4.23, 50.9], [-7.03, 2.34, 50.8], [-9.2, 4.23, 49.37], [-6.56, 4.24, 48.97], [-5.93, 2.34, 48.75], [-8.3, 4.23, 47.55], [-7.68, 2.34, 47.39], [-5.03, 2.37, 46.93], [-6.56, 2.33, 45.56], [-7.27, 4.23, 45.57], [-5.03, 2.36, 44.2], [-7.68, 2.34, 43.74], [-8.3, 4.23, 43.58], [-5.91, 2.34, 42.35], [-6.53, 4.24, 42.2], [-9.18, 4.21, 41.73], [-7.66, 4.25, 40.37], [-6.94, 2.35, 40.37], [-9.18, 4.22, 39.0], [-6.54, 4.24, 38.54], [-5.92, 2.34, 38.38], [-8.3, 4.23, 37.16], [-7.68, 2.34, 37.0], [-5.03, 2.37, 36.53], [-6.56, 2.33, 35.17], [-7.27, 4.23, 35.17], [-5.03, 2.36, 33.81], [-7.68, 2.34, 33.34], [-8.3, 4.23, 33.18], [-5.93, 2.33, 31.93], [-6.53, 4.2, 31.8], [-9.14, 4.21, 31.31], [-7.68, 4.16, 29.76], [-6.75, 2.32, 29.87], [-9.12, 4.27, 28.47], [-6.49, 4.07, 27.97], [-5.55, 2.3, 28.09], [-0.91, 0.45, 52.49], [-1.5, 2.34, 52.8], [-4.24, 2.34, 52.03], [-2.72, 2.34, 50.9], [-1.93, 0.45, 50.8], [-4.09, 2.34, 49.37], [-1.45, 2.35, 48.97], [-0.83, 0.45, 48.75], [-3.2, 2.34, 47.55], [-2.57, 0.45, 47.39], [-10.14, 0.48, 46.93], [-1.45, 0.44, 45.56], [-2.17, 2.34, 45.57], [-10.14, 0.47, 44.2], [-2.57, 0.45, 43.74], [-3.2, 2.34, 43.58], [-0.81, 0.45, 42.35], [-1.43, 2.35, 42.2], [-4.08, 2.32, 41.73], [-2.55, 2.36, 40.37], [-1.84, 0.46, 40.37], [-4.08, 2.33, 39.0], [-1.43, 2.34, 38.54], [-0.81, 0.45, 38.38], [-3.2, 2.34, 37.16], [-2.57, 0.45, 37.0], [-10.14, 0.48, 36.53], [-1.45, 0.44, 35.17], [-2.17, 2.34, 35.17], [-10.14, 0.47, 33.81], [-2.57, 0.45, 33.34], [-3.2, 2.34, 33.18], [-0.88, 0.48, 32.04], [-1.42, 2.39, 31.87], [-4.08, 2.35, 31.32], [-2.57, 2.41, 29.92], [-2.1, 0.52, 30.27], [-3.73, 2.6, 28.32], [-0.96, 2.27, 28.54], [-0.15, 0.6, 29.18], [-6.02, 6.12, 52.49], [-6.61, 0.45, 52.8], [-9.35, 0.45, 52.03], [-7.83, 0.45, 50.9], [-7.03, 6.12, 50.8], [-9.2, 0.45, 49.37], [-6.56, 0.45, 48.97], [-5.93, 6.12, 48.75], [-8.3, 0.45, 47.55], [-7.68, 6.12, 47.39], [-5.03, 6.15, 46.93], [-6.56, 6.11, 45.56], [-7.27, 0.45, 45.57], [-5.03, 6.14, 44.2], [-7.68, 6.12, 43.74], [-8.3, 0.45, 43.58], [-5.91, 6.12, 42.35], [-6.53, 0.46, 42.2], [-9.18, 0.43, 41.73], [-7.66, 0.47, 40.37], [-6.94, 6.13, 40.37], [-9.18, 0.44, 39.0], [-6.54, 0.45, 38.54], [-5.92, 6.12, 38.38], [-8.3, 0.45, 37.16], [-7.68, 6.12, 37.0], [-5.03, 6.15, 36.53], [-6.56, 6.11, 35.17], [-7.27, 0.45, 35.17], [-5.03, 6.14, 33.81], [-7.68, 6.12, 33.34], [-8.3, 0.45, 33.18], [-5.96, 6.09, 31.96], [-6.65, 0.42, 31.75], [-9.33, 0.49, 31.03], [-7.39, 0.38, 29.66], [-6.8, 5.98, 29.86], [-8.68, 0.49, 28.27], [-5.87, 0.32, 28.21], [-5.55, 5.87, 28.08], [-0.91, 4.23, 52.49], [-1.5, 6.12, 52.8], [-4.24, 6.12, 52.03], [-2.72, 6.12, 50.9], [-1.93, 4.23, 50.8], [-4.09, 6.12, 49.37], [-1.45, 6.13, 48.97], [-0.83, 4.23, 48.75], [-3.2, 6.12, 47.55], [-2.57, 4.23, 47.39], [-10.14, 4.26, 46.93], [-1.45, 4.22, 45.56], [-2.17, 6.12, 45.57], [-10.14, 4.25, 44.2], [-2.57, 4.23, 43.74], [-3.2, 6.12, 43.58], [-0.81, 4.23, 42.35], [-1.43, 6.13, 42.2], [-4.08, 6.1, 41.73], [-2.55, 6.14, 40.37], [-1.84, 4.24, 40.37], [-4.08, 6.11, 39.0], [-1.43, 6.13, 38.54], [-0.81, 4.23, 38.38], [-3.2, 6.12, 37.16], [-2.57, 4.23, 37.0], [-10.14, 4.26, 36.53], [-1.45, 4.22, 35.17], [-2.17, 6.12, 35.17], [-10.14, 4.25, 33.81], [-2.57, 4.23, 33.34], [-3.2, 6.12, 33.18], [-0.77, 4.24, 31.97], [-1.42, 6.13, 31.88], [-4.11, 6.17, 31.37], [-2.61, 6.19, 30.06], [-1.83, 4.3, 30.08], [-3.8, 5.72, 28.59], [-0.94, 6.46, 28.6], [-0.75, 4.47, 28.41]], "largest_force_eV_per_A": 0.066}, "notes_on_the_results": {"warnings": ["The joined cell has rearranged, moving an atom of Ta in Ta₃N₅ by 1.4 Å, and another search could end elsewhere.", "The crystals have begun to react or mix, and the values include that. These atoms have lost at least half of their shortest bonds to their own crystal, and are bonded to the other: 1 O of RbTmO₂ (from Tm to Ta)."]}, "run_times": ["structure search with the learned potential PET-MAD and D3 (256 atoms): 676 s on 16 vCPUs (AMD EPYC).", "r²SCAN+rVV10 potentials and edges of a bulk crystal in our DFT code, 2 runs (4 to 16 atoms): 5 to 6 s each on 16 vCPUs (AMD EPYC).", "HSE06 band edges of a bulk crystal in our DFT code (4 atoms): 40 s on 16 vCPUs (AMD EPYC).", "HSE06 band edges of a bulk crystal in our DFT code (16 atoms): 13 s on 16 vCPUs (AMD EPYC).", "r²SCAN+rVV10 relaxation of a slab in our DFT code, 3 runs (96 to 256 atoms): 139 to 3,313 s each on 16 vCPUs (Intel Xeon).", "r²SCAN+rVV10 single point of a slab in our DFT code, 3 runs (96 to 256 atoms): 75 to 365 s each on 16 vCPUs (Intel Xeon)."]}